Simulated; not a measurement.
{"film": "amorphous Sn–Zn oxide (Sn:Zn = 1:1)", "defect": "an oxygen vacancy", "series": "Oxygen vacancies in amorphous Sn–Zn oxide (Sn:Zn = 1:1), from site to site", "method": "Plane-wave PAW DFT in our DFT code, at the one k-point (¼, ¼, ¼) and at the film's own fixed lattice. r²SCAN found the structures, with the middle of a smooth cutoff at 330 eV in the searches and then at 540 eV. HSE06, DD-PBE0 and HISS are single points at those structures, at 510 eV. DD-PBE0 has 1/ε∞ = 0.263 of exact exchange, by the film's calculated ε∞, and HISS is a double range-separated hybrid. An even number of electrons was relaxed without spin, and then tested for a lower magnetic state in r²SCAN, but in the hybrids only at saddles with a narrow gap. \"HSE06, relaxed\" is no single point, but has each structure converged again in HSE06. At each charge DFT relaxed starting structures about the site, and for a full shell that stayed there a learned potential proposed more. The lowest form at the site was taken, which needn't be the lowest in the cell. Where hops were searched, it then settled, step by step, into any lower minimum that it reaches with its electrons kept, either over less than 0.2 eV or, if that minimum is no hop away, by a way no higher than its lowest hop. Values are for the settled form unless they say otherwise. A vacancy lies at that O site of the perfect film which is left over when all O are matched to those by the least movement, so it can move while trapped electrons stay on some of the same metals. An ionised one often settles at another site, and its main level then includes that move. Annealing, which wasn't done, would let an ionised one find lower sites and the glass close up further about it, and so raise its levels. Where no other start held two electrons, some moved metals or an O by 1 to 3 Å to make room for them, and how fast such a form arises is unknown. A hop moves an O or H by over 1.5 Å to another site, or changes what an H is bonded to. It keeps any trapped electrons at every minimum and saddle on its way, and in r²SCAN has a barrier back of at least 0.15 eV. Its barrier is r²SCAN's highest saddle over the start, with no zero-point energy or correction for images. Where it has several, those within 0.1 eV of that one were tested too, and some lower ones, as where its prefactor is large. Its rate adds the waiting time over any of them that lengthens the wait by a quarter or more in some method. An untested one may still be the slowest. A rate is along that one way, and counts no time in any minimum but the start. A hop's end may fall further. A single hop may be undone, so these aren't the activation energies of diffusion. Climbing-image nudged elastic bands (NEBs) ran towards the likeliest neighbouring minima. A saddle was sought at each hump, and any that converged was relaxed down both sides, until saddles, or NEBs with no hump, joined the two ends, or a few rounds had run. The lowest hops found are given, with each sort of end in turn. Rates are from harmonic transition-state theory with quantum modes and no thermal expansion, times Skodje and Truhlar's tunnelling factor for a parabolic barrier. A prefactor is one saddle's rate divided by exp(−barrier/kT), so it includes the zero-point energy, which the barrier leaves out. Every method's rate has r²SCAN's prefactor, in which any other mode within 15 cm⁻¹ of zero counts as 15. The modes are the whole cell's, at the lower cutoff. Structures and charges are r²SCAN's. A metal counts as bonded to O and to H within 2.6 and 2.35 Å for Sn and 2.5 and 2.25 Å for Zn. A bond to O is broken or made if it passes that by 0.15 Å on both sides. Coordinates are in Å from the O, the vacant site, the H or the middle of two H.", "film's_making": "The film is modelled by 6 cubic and periodic cells of 155 atoms, with no surface and no hydrogen of their own. They're fully oxidised (Sn at +4, Zn at +2), so no cation dopes them, and they have no carriers. A learned potential cooled each from a melt, at 30 K/ps from 1,900 to 700 K, at no pressure. Its cations began mixed at random, and cells so small can't show whether they would separate. r²SCAN relaxed the cells to zero pressure, though a cube keeps a shear stress, mostly of 1 to 2 GPa, and aged them: it put a vacancy (neutral, and +2) or a proton at each O, or a hydride beside each metal atom, relaxed, undid that and relaxed again, and kept forms that were over 0.04 eV lower with no O–O or metal–metal bond. A wider search can still find lower ones. A sputtered or ALD film isn't made so, and its structure may differ.", "known_errors": "A random sample of defects was repeated, across some tens of amorphous oxides of In or Sn with various other cations. At the same structures, 55 r²SCAN barriers differed in VASP by 0.04 eV (root mean square; 5% of their mean). Against the RPA at the same structures, 227 barriers differed by 14% of their mean in r²SCAN, 8% in HSE06, 7% in DD-PBE0 and 18% in HISS (root mean squares). On average r²SCAN's were 7% lower, and HISS's 7% higher. The following tests are of the same methods in amorphous In–Ga–Zn oxides, and not in this film. At 34 sites r²SCAN's search was repeated with twice the effort and another seed. Of their 50 lowest barriers, 37 stayed within 0.05 eV. The rest moved by a median of 24%, and three several-fold, mostly as the defect began in another form. At the full cutoff and with opposite finite differences, 12 hops' r²SCAN prefactors moved by 0.08 of a decade (root mean square; 20%), but the harmonic approximation itself wasn't tested. Converged again in cells eight times as large, in r²SCAN at the lower cutoff, 61 barriers moved by 0.10 eV (root mean square; 12% of their mean), and most where the defect rearranges the film widely. Nine more had saddles whose filled level lay over r²SCAN's conduction edge or within 0.3 eV of it, and at least four of those ionised. Even with their electrons kept at the defect, the nine fell by 25% on average (17% in HSE06 at those structures), and two by over 75%. ", "lab_check": "Nothing that this method gives for defects in this film has been checked against measurements. Against six measured amorphous oxides with Sn or Mg, HSE06's gaps were on average 31% too narrow, and HISS's and DD-PBE0's 12 and 15% off (root mean squares). What follows is of the same method in oxides of In, Ga and Zn alone. We found no measured barrier or rate that is known to be this defect's, so these values are unchecked. Models of films' anneals and transistors' drift that were built on like calculations have missed their tests against measurements.", "cell": {"atoms": "Sn31 Zn31 O93", "side_Å": 12.5, "film's_density_g/cm³": 6.2}, "site": "cell 1, site 73 (Sn3Zn), an O that was chosen at random, apart from its cell's others", "charges": [{"charge": "+2", "start": {"vacant_O_site_in_the_perfect_film,_which_isn't_the_chosen_one": {"its_metals_(and_how_many_O_each_has)": "Sn at 2.02 Å (5 O), Sn at 2.03 Å (6 O), Sn at 2.10 Å (6 O)", "Bader_charge_e": -1.32, "electron's_potential_energy_over_the_mean_at_O_eV": 0.12}}, "search": "23 relaxations at neighbouring places, 42 NEBs and 44 saddles", "hops": [{"hop": "the vacancy moves", "saddles_on_the_way": 1, "film's_change": {"furthest_move": "O by 1.65 Å", "move_over_0.5_Å": "2 O, 1 Sn and 1 Zn", "bonds_broken": "3 Sn–O", "bonds_made": "2 Sn–O and 1 Zn–O"}, "saddle": {"its_unstable_mode_moves_most": "O", "moving_O's_metals": "Sn at 2.02 Å (5 O), Sn at 2.23 Å (6 O), Sn at 2.39 Å (6 O), Sn at 2.56 Å (6 O)", "atoms_within_3.5_Å_of_the_moving_O_xyz": "O 0.00 0.00 0.00; Sn 0.16 -0.09 2.01; Sn 0.11 2.23 -0.06; Sn -0.10 -2.38 -0.17; Sn -2.24 0.13 -1.23; O -0.86 1.63 -1.80; O -0.76 -1.86 1.71; O 0.99 1.78 1.73; O -1.52 -1.65 -1.50; O -3.07 0.13 0.59; O -1.69 2.54 0.81; O -1.44 0.58 2.99; O 1.90 -0.86 2.66; O 1.87 2.60 -1.09; O 1.85 -2.87 0.41; O 0.92 -2.65 -2.05; O 2.68 0.17 -2.22", "imaginary_wavenumber_cm⁻¹": 90}, "end": {"metals_about_the_emptied_site": "Sn3Zn"}, "end_over_the_start_eV": {"r²SCAN": 0.16, "HSE06": 0.15, "DD-PBE0": 0.16, "HISS": 0.21}, "barrier_eV": {"r²SCAN": 0.41, "HSE06": 0.44, "DD-PBE0": 0.45, "HISS": 0.52}, "barrier's_range_across_methods": {"eV": 0.11, "percent_of_their_mean": 24}, "zero-point_change_eV": -0.04, "rates": {"100 °C": {"prefactor_THz": 62.0, "log10_of_the_rate_per_second": {"r²SCAN": 8.3, "HSE06": 7.8, "DD-PBE0": 7.7, "HISS": 6.8}, "range_in_decades": 1.5}, "250 °C": {"prefactor_THz": 57.0, "log10_of_the_rate_per_second": {"r²SCAN": 9.8, "HSE06": 9.5, "DD-PBE0": 9.4, "HISS": 8.8}, "range_in_decades": 1.0}, "400 °C": {"prefactor_THz": 55.0, "log10_of_the_rate_per_second": {"r²SCAN": 10.7, "HSE06": 10.4, "DD-PBE0": 10.3, "HISS": 9.9}, "range_in_decades": 0.8}}}, {"hop": "the vacancy moves", "saddles_on_the_way": 3, "film's_change": {"furthest_move": "O by 2.40 Å", "move_over_0.5_Å": "6 O and 2 Zn", "bonds_broken": "2 Sn–O and 7 Zn–O", "bonds_made": "3 Sn–O and 2 Zn–O"}, "saddle": {"its_unstable_mode_moves_most": "O", "moving_O's_metals": "Zn at 1.79 Å (3 O), Sn at 1.90 Å (5 O)", "atoms_within_3.5_Å_of_the_moving_O_xyz": "O 0.00 0.00 0.00; Zn -0.20 1.71 -0.49; Sn -0.12 -1.29 1.39; O 1.85 -1.80 -0.72; O -0.42 -2.87 0.06; O -0.43 1.91 -2.32; O -2.08 -1.67 1.67; Sn 2.99 -0.17 -1.06; Zn -3.05 -0.42 -0.89; O -3.01 1.30 0.13; Sn 0.35 -2.75 -1.77; O 1.21 1.78 2.54; O 1.59 -2.07 2.13; O -0.16 -0.57 3.33; O 0.58 3.40 -0.15", "imaginary_wavenumber_cm⁻¹": 112}, "end": {"metals_about_the_emptied_site": "SnZn2"}, "end_over_the_start_eV": {"r²SCAN": 0.34, "HSE06": 0.31, "DD-PBE0": 0.3, "HISS": 0.1}, "barrier_eV": {"r²SCAN": 0.64, "HSE06": 0.6, "DD-PBE0": 0.58, "HISS": 0.34}, "barrier's_range_across_methods": {"eV": 0.3, "percent_of_their_mean": 56}, "zero-point_change_eV": 0.07, "rates": {"100 °C": {"prefactor_THz": 0.75, "log10_of_the_rate_per_second": {"r²SCAN": 3.3, "HSE06": 3.8, "DD-PBE0": 4.0, "HISS": 7.3}, "range_in_decades": 4.1}, "250 °C": {"prefactor_THz": 1.1, "log10_of_the_rate_per_second": {"r²SCAN": 5.9, "HSE06": 6.3, "DD-PBE0": 6.5, "HISS": 8.8}, "range_in_decades": 2.9}, "400 °C": {"prefactor_THz": 1.4, "log10_of_the_rate_per_second": {"r²SCAN": 7.4, "HSE06": 7.7, "DD-PBE0": 7.8, "HISS": 9.6}, "range_in_decades": 2.2}}, "notes": ["At the end, relaxing in HSE06 led to another structure, with a move of 0.5 Å, so that has no value."]}, {"hop": "the vacancy moves", "saddles_on_the_way": 4, "film's_change": {"furthest_move": "O by 2.08 Å", "move_over_0.5_Å": "5 O and 6 Zn", "bonds_broken": "3 Sn–O and 6 Zn–O", "bonds_made": "2 Sn–O and 7 Zn–O"}, "saddle": {"its_unstable_mode_moves_most": "Zn", "moving_O's_metals": "Sn at 1.93 Å (4 O), Sn at 2.33 Å (6 O)", "atoms_within_3.5_Å_of_the_moving_O_xyz": "O 0.00 0.00 0.00; Sn -1.91 -0.19 -0.27; Sn 0.56 2.17 0.62; Zn 0.83 -1.26 -2.00; O 2.00 -1.12 1.18; O -0.21 2.43 -1.19; Sn 0.93 -0.26 2.77; O -2.47 -0.13 1.65; O -0.56 -0.39 -2.96; O 1.60 1.48 2.15; O -1.19 2.40 1.61; Sn 0.94 -2.87 1.09; O 1.54 -2.71 -0.98; O -2.63 1.11 -1.63; O -0.09 -1.99 2.64; O 3.24 0.02 -1.19", "imaginary_wavenumber_cm⁻¹": 86}, "end": {"metals_about_the_emptied_site": "Sn2Zn"}, "end_over_the_start_eV": {"r²SCAN": 0.88, "HSE06": 0.92, "DD-PBE0": 0.92, "HISS": 0.96}, "barrier_eV": {"r²SCAN": 1.32, "HSE06": 1.36, "DD-PBE0": 1.36, "HISS": 1.45}, "barrier's_range_across_methods": {"eV": 0.13, "percent_of_their_mean": 10}, "zero-point_change_eV": -0.02, "other_saddles_that_slow_it": [{"over_r²SCAN's_highest_eV": {"r²SCAN": -0.08, "HSE06": -0.08, "DD-PBE0": -0.07, "HISS": -0.09}, "imaginary_wavenumber_cm⁻¹": 98, "zero-point_change_eV": -0.02, "prefactor_THz": {"100 °C": 9.9, "250 °C": 9.4, "400 °C": 9.2}}], "rates": {"100 °C": {"prefactor_THz": 20.0, "log10_of_the_rate_per_second": {"r²SCAN": -4.6, "HSE06": -5.1, "DD-PBE0": -5.2, "HISS": -6.3}, "range_in_decades": 1.8}, "250 °C": {"prefactor_THz": 20.0, "log10_of_the_rate_per_second": {"r²SCAN": 0.5, "HSE06": 0.0, "DD-PBE0": 0.0, "HISS": -0.8}, "range_in_decades": 1.3}, "400 °C": {"prefactor_THz": 19.0, "log10_of_the_rate_per_second": {"r²SCAN": 3.2, "HSE06": 2.9, "DD-PBE0": 2.9, "HISS": 2.3}, "range_in_decades": 1.0}}, "notes": ["Its rates count the other saddle given too, while the barrier and the prefactor beside them are those of r²SCAN's highest alone. A height over it is from single points at both saddles, as the search left them, with spin tested only at a narrow gap."]}], "notes": ["At the start, relaxing in HSE06 led to another structure, with a move of 0.7 Å, so that has no value."]}, {"charge": "0", "start": {"vacant_O_site_in_the_perfect_film,_which_isn't_the_chosen_one": {"its_metals_(and_how_many_O_each_has)": "Zn at 1.95 Å (4 O), Sn at 2.05 Å (6 O), Sn at 2.05 Å (6 O)", "Bader_charge_e": -1.29, "electron's_potential_energy_over_the_mean_at_O_eV": 0.34}, "trapped_electrons": {"of_the_highest_filled_level": "Sn with 3 O has 28% (and gains 0.99 e)"}}, "search": "19 relaxations at neighbouring places, 32 NEBs and 36 saddles", "ionising": "It can give electrons to the conduction band. In r²SCAN the lowest such way found has its top 0.65 eV over the start. That is only an upper bound, and has no rate, since the band lies well over its true edge at this k-point. That way is lower than any hop that was found at this charge, so in r²SCAN it would probably ionise first.", "hops": [{"hop": "the vacancy moves", "saddles_on_the_way": 7, "at_the_highest": "a rearrangement on the way", "film's_change": {"furthest_move": "O by 2.07 Å", "move_over_0.5_Å": "19 O, 3 Sn and 5 Zn", "bonds_broken": "5 Sn–O and 6 Zn–O", "bonds_made": "5 Sn–O and 8 Zn–O"}, "saddle": {"its_unstable_mode_moves_most": "Sn", "moving_O's_metals": "Zn at 2.01 Å (4 O), Zn at 2.07 Å (4 O), Sn at 2.10 Å (6 O)", "atoms_within_3.5_Å_of_the_moving_O_xyz": "O 0.00 0.00 0.00; Zn -0.81 1.84 0.08; Zn 1.95 -0.43 -0.54; Sn -0.81 -0.52 -1.87; O -0.01 -1.28 2.21; O 1.14 -0.14 -2.29; O -2.32 -1.03 -0.46; Sn 0.69 0.66 2.51; Sn -1.44 -2.01 1.04; O -1.56 1.38 -1.71; O 2.62 0.46 1.08; O -0.39 -2.49 -2.06; O -2.67 2.05 0.72", "imaginary_wavenumber_cm⁻¹": 85}, "end": {"trapped_electrons": {"of_the_highest_filled_level": "Sn with 4 O has 22% (and gains 1.04 e)"}, "metals_about_the_emptied_site": "Sn3Zn"}, "end_over_the_start_eV": {"r²SCAN": 1.03, "HSE06": 1.05, "DD-PBE0": 1.07, "HISS": 1.3, "HSE06, relaxed": 1.07}, "barrier_eV": {"r²SCAN": 1.26, "HSE06": 1.31, "DD-PBE0": 1.34, "HISS": 1.58, "HSE06, relaxed": 1.33}, "barrier's_range_across_methods": {"eV": 0.33, "percent_of_their_mean": 24}, "zero-point_change_eV": -0.1, "rates": {"100 °C": {"prefactor_THz": 580.0, "log10_of_the_rate_per_second": {"r²SCAN": -2.2, "HSE06": -3.0, "DD-PBE0": -3.4, "HISS": -6.6, "HSE06, relaxed": -3.2}, "range_in_decades": 4.4}, "250 °C": {"prefactor_THz": 410.0, "log10_of_the_rate_per_second": {"r²SCAN": 2.5, "HSE06": 2.0, "DD-PBE0": 1.7, "HISS": -0.7, "HSE06, relaxed": 1.8}, "range_in_decades": 3.2}, "400 °C": {"prefactor_THz": 360.0, "log10_of_the_rate_per_second": {"r²SCAN": 5.1, "HSE06": 4.7, "DD-PBE0": 4.5, "HISS": 2.7, "HSE06, relaxed": 4.6}, "range_in_decades": 2.4}}}], "notes": ["The search went on past any minimum in which its electrons stayed on the same two metals, or in the same lone pair of a Sn, Sb or Ge, and counted that as its own site."]}], "note_on_the_runs": "A run of rough relaxations has up to four, with the time of all and the steps of the longest.", "run_times": ["rough r²SCAN relaxations of a search, in our DFT code, 16 runs (154 atoms): 102 to 1,770 s each on 4 vCPUs (AMD EPYC, Intel Xeon).", "rough r²SCAN bands, with their saddles and descents, in our DFT code, 74 runs (154 atoms): 215 to 5,282 s each on 4 vCPUs (AMD EPYC, Intel Xeon).", "r²SCAN saddle search and single point, in our DFT code, 5 runs (154 atoms): 215 to 630 s each on 8 vCPUs (AMD EPYC, Intel Xeon).", "single points in HSE06, DD-PBE0, HISS, with the search for lower states, in our DFT code, 8 runs (154 atoms): 36 to 63 s each on one H100.", "HSE06 saddle search and single point, in our DFT code, 4 runs (154 atoms): 28 to 33 s each on one H100.", "r²SCAN relaxation and single point, in our DFT code, 4 runs (154 atoms): 334 to 364 s each on 8 vCPUs (Intel Xeon).", "HSE06 relaxation and single point, in our DFT code, 4 runs (154 atoms): 22 to 28 s each on one H100.", "the whole cell's rough r²SCAN force constants, by finite differences, in our DFT code, 9 runs (154 atoms): 138 to 197 s each on one H100.", "single points in r²SCAN, HSE06, DD-PBE0, HISS, with the search for lower states, in our DFT code, 5 runs (154 atoms): 39 to 69 s each on one H100."]}